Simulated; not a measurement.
{"series": "Si at the Σ3 (111)[1-10] symmetric tilt boundary of bcc metals", "what_changes": "the host", "about": "These values are gathered from the members' own records, and the series may have further members that aren't given here. A pair of members is compared in the methods that have both. The methods disagree on it if two put it in opposite orders, each by more than any stated margin, and it's otherwise too close to tell if one is within that margin. Signs are counted likewise. A percentage is null where the mean size is within the margin. Agreement between methods doesn't show that they're right.", "quantities": [{"quantity": "segregation energy, in eV: the guest's lowest form at the boundary less its lowest in the bulk, so negative where it's bound", "methods_and_checks": ["r²SCAN relaxations, from a learned potential's search, with the other methods as single points on those structures, scaled to their own lattices. They're at 0 K, with one guest in a small periodic cell. In our tests on 14 cases in metals, twice the area moved the lowest segregation energy by 0.04 eV on average (6% of the mean size, and at most 0.20 eV), and the change in the work of separation by 0.05 eV on average (5% of the mean size, and at most 0.39 eV). Harder searches on other potentials found a form over 0.05 eV lower, in the bulk or at the boundary, in none of 40 random cases, and on the faces in 1 of 40. This sort missed its lab check, of segregation energies in metals. Differences between guests' enthalpies in one metal were off by 0.43 eV, or 139% of their measured size. The median of three of our higher-energy boundaries stood for a polycrystal. Ours is the lowest site's energy at 0 K, while a measurement is made hot, and averages over many sites."], "members": [{"member": "Mo", "r²SCAN": -0.96, "PBEsol": -0.81, "RPBE": -0.86}, {"member": "Ta", "r²SCAN": -1.71, "PBEsol": -1.63, "RPBE": -1.63}, {"member": "W", "r²SCAN": -1.65, "PBEsol": -1.4, "RPBE": -1.44}], "agreement": {"margin": 0.05, "all methods": {"on_each_member's_sign": {"agree": 3, "disagree": 0}, "on_each_pair's_order": {"agree": 3, "disagree": 0}}, "PBEsol against r²SCAN": {"on_each_member's_sign": {"agree": 3, "disagree": 0}, "on_each_pair's_order": {"agree": 3, "disagree": 0}, "mean_difference": 0.16, "mean_absolute_difference_as_percent_of_the_mean_size": 11.1, "mean_absolute_difference_in_changes_between_members_as_percent_of_their_mean_size": 22.7}, "RPBE against r²SCAN": {"on_each_member's_sign": {"agree": 3, "disagree": 0}, "on_each_pair's_order": {"agree": 3, "disagree": 0}, "mean_difference": 0.13, "mean_absolute_difference_as_percent_of_the_mean_size": 9.0, "mean_absolute_difference_in_changes_between_members_as_percent_of_their_mean_size": 17.3}}}, {"quantity": "change in the ideal work of separation, in eV for each guest, when the boundary is parted into two free faces, with the guest in its lowest form on or just under either face", "methods_and_checks": ["r²SCAN relaxations, from a learned potential's search, with the other methods as single points on those structures, scaled to their own lattices. They're at 0 K, with one guest in a small periodic cell. In our tests on 14 cases in metals, twice the area moved the lowest segregation energy by 0.04 eV on average (6% of the mean size, and at most 0.20 eV), and the change in the work of separation by 0.05 eV on average (5% of the mean size, and at most 0.39 eV). Harder searches on other potentials found a form over 0.05 eV lower, in the bulk or at the boundary, in none of 40 random cases, and on the faces in 1 of 40. This sort passed its lab check, of the sign of a guest's effect on cohesion in metals. Most of those measurements are loose, and the size of the change is unchecked."], "members": [{"member": "Mo", "r²SCAN": -0.23, "PBEsol": -0.29, "RPBE": -0.25}, {"member": "Ta", "note": "In r²SCAN, on the faces, the cell without the guest is magnetic, which may be an artefact.", "r²SCAN": 0.15, "PBEsol": 0.16, "RPBE": 0.15}, {"member": "W", "r²SCAN": -0.51, "PBEsol": -0.56, "RPBE": -0.54}], "agreement": {"margin": 0.05, "all methods": {"on_each_member's_sign": {"agree": 3, "disagree": 0}, "on_each_pair's_order": {"agree": 3, "disagree": 0}}, "PBEsol against r²SCAN": {"on_each_member's_sign": {"agree": 3, "disagree": 0}, "on_each_pair's_order": {"agree": 3, "disagree": 0}, "mean_difference": -0.0333, "mean_absolute_difference_as_percent_of_the_mean_size": 13.5, "mean_absolute_difference_in_changes_between_members_as_percent_of_their_mean_size": 10.6}, "RPBE against r²SCAN": {"on_each_member's_sign": {"agree": 3, "disagree": 0}, "on_each_pair's_order": {"agree": 3, "disagree": 0}, "mean_difference": -0.0167, "mean_absolute_difference_as_percent_of_the_mean_size": 5.6, "mean_absolute_difference_in_changes_between_members_as_percent_of_their_mean_size": 4.5}}}]}